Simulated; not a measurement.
{"reaction": "SiF4 + SiCl2 → SiCl2FSiF3", "what": "Insertion in the gas: SiCl2 inserts into the Si–F bond.", "about": "One reaction of two uncharged molecules in the gas. The first is a precursor for atomic layer or chemical vapour deposition, a fragment of one or the product of its earlier exchanges, and the other a co-reactant, etchant, by-product or radical that it may meet. Such reactions run where doses overlap, and are only analogues of those on a surface. The reaction was listed by rule, so the same pair may react faster in another way, and its molecules may never have been made. Each is taken as a monomer, though some, such as BH3 and many of Al's, dimerise. Formulas show which atoms are joined, and no multiple bonds.", "method": {"program": "PySCF 2.15.1, in Gaussian basis sets with density fitting. Elements beyond Kr have scalar-relativistic core potentials, and lighter ones no relativity.", "search": "The learned potential OrbMol-v2 searched each molecule's shapes, conformers and spins. It sought the path from random guesses with the bonds half made, and by drawing the free molecules together, and followed each saddle down on both sides. Isomers of one complex are taken to interconvert freely.", "structures": "The lowest few forms of each molecule and the lowest path's saddles were relaxed in ωB97X-D3(BJ), in def2-TZVP with def2-SVP on C and H. So were that path's intermediates, and the reactants' complex and the deepest one where the potential binds them by over 34 kJ/mol, in one whole spin. That functional also gave the harmonic vibrations (by finite differences), the dipoles, the Mayer bond orders and the Hirshfeld charges, whose free atoms are spherical, spin-restricted Hartree–Fock ones.", "energies": "Single points on those structures in def2-TZVPD, with no counterpoise correction. ωB97M-V is the main method, and each molecule has the spin that is lowest in it. Open shells are unrestricted, and so is a singlet saddle, pair's complex or molecule with a partly filled d shell, where ωB97X-D3(BJ) finds that lower. Those states were tested for stability only in that functional, from which the others start. The d⁰ molecules of Cr, Ru and Os were tested too, unless a doubt says otherwise, but are taken as open shells only where all four functionals prefer that by 8 kJ/mol or more, since exact exchange favours it. Other singlet molecules are restricted and untested. r²SCAN has no exact exchange, and usually puts barriers too low. Spin–orbit coupling is left out, but for the levels of free O, OH and halogen atoms, which are from separate first-order PBE0 runs in our DFT code.", "CCSD(T)": "On restricted Hartree–Fock orbitals with a frozen core, in def2-TZVPP, plus MP2's change on going to def2-QZVPP. It isn't extrapolated to a complete basis. Transition metals' outer s and p shells, and the d shells of Ga to Br and In to I, are correlated in these valence bases with no counterpoise correction, which overbinds their saddles and complexes (by up to 26 kJ/mol, or 39%, in a few tests in MP2).", "thermal_terms": "Ideal gases at 1 bar, of rigid rotors with unscaled harmonic vibrations, each in one conformer. The entropy of modes under about 100 cm⁻¹ is damped by Grimme's formula. All the methods share these terms.", "rates": "Transition-state theory from the free reactants over each saddle, with Eckart's tunnelling. That is in series with their meeting, as hard spheres 5 Å across, and with the products' parting, by detailed balance with such a meeting (or for a single product, with its falling apart at kT/h). They're forward rates, in the limit of high pressure, with any complex in a steady state. An error of 10 kJ/mol changes one eightfold at 300 °C. The shared entropies' error can be tenfold too, and isn't in the spread."}, "known_errors": ["Against measurements on small molecules, ωB97M-V missed three of our five marks. Its reaction enthalpies are off by 7 kJ/mol on average (8%) in 27 cases with no transition metal, which passed, and by 20 (24%) in 14 with one, which missed. Its 16 rates of abstraction are off threefold on average, which passed. Its 12 other rates are off twentyfold, and their changes between like cases by 106%, which missed. The worst are its only two of transition metals: Ti(NMe2)4 with NH3 is ten million times too slow, for no known reason, and Fe(CO)4 with H2, which changes spin, 20,000 times too fast. Its 20 activation energies are off by 7 kJ/mol (42%), which missed. In that order CCSD(T), which lacks that Ti case, is off by 6%, 16%, elevenfold, eightfold and 21%. Four more cases have no calculated rate. Nearly all the rates are of silanes and germanes, and none is of Mo, W, Ru, Rh or Ir, nor of an exchange between centres, a silylation, an addition to an oxo or a transfer of O.", "In 47 random cases with a rate, most of them small, a separate search from other random starts gave one over ten times higher in 1 (2%), by 300,000 times, and over ten times lower in 2.", "DFT refines only the potential's lowest saddle for a stage, unless that fails. "], "molecules": {"SiF4": {"spin": "singlet", "reacting_bonds": ["Si–F 1.57 Å, order 1.20"], "charges_e": ["Si +0.69"], "dipole_D": 0.0, "symmetry_number": 12}, "SiCl2": {"spin": "singlet", "dipole_D": 0.89, "symmetry_number": 2}, "SiCl2FSiF3": {"spin": "singlet", "reacting_bonds": ["Si–Si 2.32 Å, order 0.90", "Si–F 1.59 Å, order 1.17"], "charges_e": ["Si +0.50", "Si +0.35"], "dipole_D": 0.72, "symmetry_number": 1}}, "the_parted_bond_in_the_product": "Si–F 3.22 Å, order 0.00", "reaction_enthalpy_at_298_K_kJ_mol": {"ωB97M-V": -101.8, "PW6B95-D3(BJ)": -109.9, "PBE0-D3(BJ)": -125.7, "r²SCAN-D4": -127.1, "CCSD(T)": -106.4, "range": "25.3 kJ/mol, 22% of their mean size", "signs": "agree"}, "of_which_zero_point_kJ_mol": 5.0, "reaction_entropy_at_298_K_J_mol_K": -146.0, "ωB97M-V_reaction_free_energy_at_1_bar_kJ_mol": {"100 °C": -46.4, "200 °C": -30.8, "300 °C": -15.2, "400 °C": 0.3}, "paths": [{"whole_spin": "singlet", "tries": 192, "path": "The lowest found. A lower one may exist.", "stages": [{"saddle_between": "the reactants' complex and the product, by descents in DFT", "imaginary_mode_cm-1": "193i", "enthalpy_over_the_free_reactants_at_298_K_kJ_mol": {"ωB97M-V": 74.2, "PW6B95-D3(BJ)": 67.0, "PBE0-D3(BJ)": 60.4, "r²SCAN-D4": 53.8, "CCSD(T)": 87.3, "range": "33.5 kJ/mol, 49% of their mean size", "signs": "agree"}, "of_which_zero_point_kJ_mol": 1.5, "entropy_at_298_K_J_mol_K": -155.0, "parting": ["Si–F 1.77 Å, order 0.67"], "forming": ["Si–Si 2.40 Å, order 0.70", "Si–F 1.95 Å, order 0.46"], "charge_on_the_first_reactants_atoms_e": -0.14, "structure_Å": "F 0.00 0.00 0.00; Si -0.35 -1.03 1.15; F -1.89 -1.29 1.45; F 0.05 -2.41 0.46; F 0.83 -1.31 2.44; Cl -0.50 -0.01 4.91; Si 0.09 0.40 3.01; Cl 1.76 1.55 3.16"}]}], "rates": {"°C": [100, 200, 300, 400], "log10_rate_constant_cm3_per_molecule_and_s": {"ωB97M-V": [-25.0, -22.7, -21.1, -20.0], "PW6B95-D3(BJ)": [-24.0, -21.9, -20.5, -19.5], "PBE0-D3(BJ)": [-23.0, -21.1, -19.9, -19.0], "r²SCAN-D4": [-22.1, -20.4, -19.3, -18.4], "CCSD(T)": [-26.8, -24.1, -22.3, -21.0], "range": [4.7, 3.7, 3.0, 2.6]}, "ωB97M-V_log10_chance_per_collision": [-15.5, -13.2, -11.7, -10.6], "ωB97M-V_limited_at_300_°C_by": "a saddle", "ωB97M-V_tunnelling_factor_at_the_highest_saddle": [1.0, 1.0, 1.0, 1.0]}, "doubts": ["A single product has to lose its energy in collisions, so at a reactor's low pressure the rate can be far lower, or the product may fall apart in another way."], "run_times": ["search over shapes, conformers and spins, with the learned potential OrbMol-v2, 3 runs (3 to 8 atoms): 10 to 18 s each on 4 vCPUs (AMD EPYC).", "ωB97X-D3(BJ) relaxations and vibrations, and single points in four functionals, in PySCF, 2 runs (5 to 8 atoms): 58 to 739 s each on 8 vCPUs (AMD EPYC).", "ωB97X-D3(BJ) relaxations and vibrations, and single points in four functionals, in PySCF (3 atoms): 74 s on 4 vCPUs (AMD EPYC).", "search for a reaction's path, with the learned potential OrbMol-v2, 2 runs (8 atoms): 101 to 178 s each on 16 vCPUs (AMD EPYC).", "ωB97X-D3(BJ) saddle search and vibrations, and single points in four functionals, in PySCF (8 atoms): 1,300 s on 8 vCPUs (Intel Xeon).", "CCSD(T) in a triple-zeta basis, and MP2 in that and a quadruple-zeta one, in PySCF, 2 runs (8 atoms): 858 to 994 s each on 16 vCPUs (Intel Xeon).", "CCSD(T) in a triple-zeta basis, and MP2 in that and a quadruple-zeta one, in PySCF (5 atoms): 86 s on 8 vCPUs (AMD EPYC).", "CCSD(T) in a triple-zeta basis, and MP2 in that and a quadruple-zeta one, in PySCF (3 atoms): 32 s on 4 vCPUs (AMD EPYC)."]}